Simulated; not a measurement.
{"property": "nucleation of a metal on a surface: a small cluster, flat against heaped", "metal": "Nb", "atoms": 5, "substrate": "Pt(111)", "series": ["Nb clusters on Pt(111), by the number of atoms", "Clusters of 5 atoms on Pt(111), by the metal", "Clusters of 5 Nb atoms, by the substrate"], "slab": "The slab was cut from the bulk crystal, and its lowest 32 atoms are held. Its cell has 64 atoms.", "method": "Plane-wave PAW DFT, with a dipole correction, a 3×3 k-mesh and 0.15 eV of Gaussian smearing, from which the energies are extrapolated to none. r²SCAN+rVV10 (cutoff 570 eV) chose the structures. RPBE (420 eV) and PBEsol (420 eV) relaxed those again wherever they give a value, with no wider search. Each of these has its own lattice constant. In the DFT code each final energy had a search for lower electronic states with collinear spins, which doesn't try every magnetic order. There is no spin–orbit, zero-point or thermal term, and no vibrations were calculated. The free atom is in each method's lowest state, which needn't be the real atom's.", "search": "The learned potentials PET-MAD-S v1.6.0 and PET-OMat-S v1.0.0 (with D3) relaxed 200 random, grown and altered starts, and any that split or came within 4.3 Å of its periodic image was dropped. r²SCAN+rVV10 at 450 eV on a 2×2 k-mesh shifted off Γ began to relax 17 of their low structures, and went on with 8, of which 4 had the full settings. A potential also chose some of the relaxations' steps, but every structure here ends on DFT's own forces (at most 0.06 eV/Å, or 0.08 in the other relaxed methods).", "definitions": "A cluster is heaped if an atom sits on top of others, or stands over 1.2 Å above one and clearly further from the slab, so an upright one counts. Any other is called flat, and can be tilted, puckered or even three-dimensional. Either may be a saddle. One under which a bond of the slab has parted counts apart, as reacted. Reactions, alloying and defects weren't searched for. But for their difference, the energies are of the lower of flat and heaped, and a positive binding is a gain.", "known_errors": "This method missed our own marks against measurements. In r²SCAN+rVV10, dimers' binding on metals had a median error of 47% (0.09 eV; always guessing the measured median gives 34%), too strong in 6 of 14, with the right sign in 10 of 11 changes over 0.1 eV. Lone atoms' binding, nearly all on metals, had a median error of 26% (0.53 eV; always guessing the measured median gives 15%), too strong in 21 of 26, with the right sign in 48 of 62 changes over 0.1 eV. Whether the flat cluster of six is the lower gave the observed wetting in 50 of 59 pairs, and wrongly said 'wets' in 9 and 'does not wet' in 0, while guessing that metals alone are wetted gets 50. No nitride, silica or passivated face was among these. A search of twice the effort from another seed, on 25 random pairs of this sort, ended over 0.1 eV lower for 8 of 129 structures and as much higher for 1 (by at most 1.2 eV, or 11% of that one's binding against free atoms). It found 6 forms that the first hadn't, and missed 3. With a denser mesh (and a metal one layer thicker) or a wider sheet, the binding per atom of 12 clusters of four against free atoms moved by at most 0.09 eV (2%). Heaped less flat moved by at most 0.11 eV (10% of its mean size), but for one case whose new search missed the lowest heap, by 2.0 eV.", "doubts": ["Some of these results are doubtful; see the notes after them."], "energies_eV": {"heaped less flat, for the whole cluster (positive if flat is lower)": {"r²SCAN+rVV10": 1.07, "RPBE": 0.78, "PBEsol": 0.99}, "binding per atom, against lone adatoms": {"r²SCAN+rVV10": -0.46, "RPBE": -0.47, "PBEsol": -0.31}, "binding of the last atom, against a lone adatom": {"r²SCAN+rVV10": -0.41, "RPBE": -0.5, "PBEsol": -0.29}, "energy per atom over the bulk metal": {"r²SCAN+rVV10": 0.22, "RPBE": 0.33, "PBEsol": 0.38}, "binding per atom, against free atoms": {"r²SCAN+rVV10": 6.54, "RPBE": 6.06, "PBEsol": 7.33}, "binding against two clusters, of 3 and 2 atoms": {"r²SCAN+rVV10": 0.09, "RPBE": 0.02, "PBEsol": 0.34}}, "agreement_on_the_sign": {"heaped less flat, for the whole cluster (positive if flat is lower)": "all 3 methods agree", "binding per atom, against lone adatoms": "all 3 methods agree"}, "structures_in_r²SCAN+rVV10": {"surface_cell_ang": [[11.1, 0.0], [5.55, 9.62]], "flat": {"shape": "planar", "raised_atoms": 0, "distances_between_neighbours_ang": [2.65, 2.8, 2.8, 2.8, 2.8, 2.82, 2.82], "each_atom's_nearest_in_the_slab_ang": ["Pt 2.50, Pt 2.54, Pt 2.55", "Pt 2.66, Pt 2.66, Pt 2.67", "Pt 2.50, Pt 2.54, Pt 2.54", "Pt 2.58, Pt 2.65, Pt 2.71", "Pt 2.58, Pt 2.65, Pt 2.71"], "heights_over_the_clean_slab's_highest_atom_but_H_ang": [1.98, 2.17, 1.98, 2.13, 2.13], "largest_move_of_a_slab_atom_but_H_ang": 0.15, "bader_charge_e": 3.84, "atoms'_Hirshfeld_moments_muB": [0.9, 0.8, 0.9, 0.8, 0.8], "moment_of_the_cell_muB": 2.7, "work_function_eV": 3.64, "binding_within_the_cluster_lifted_off_and_frozen_eV": 12.11, "binding_of_that_frozen_cluster_to_the_slab_eV": 20.61, "distance_to_its_periodic_image_ang": 5.5, "atoms_from_its_middle_ang": ["Nb -2.21 1.97 -0.10", "Nb -0.89 -0.51 0.09", "Nb 0.60 -2.90 -0.10", "Nb 0.58 1.87 0.05", "Nb 1.91 -0.43 0.05"], "nearest_slab_atoms_ang": ["Pt 1.98 -2.14 -2.04", "Pt -0.86 2.79 -2.04", "Pt -3.74 2.71 -1.98", "Pt 0.47 -4.60 -1.98", "Pt -0.97 -2.19 -1.97", "Pt -2.38 0.26 -1.97", "Pt 1.95 2.72 -1.96", "Pt 3.33 0.32 -1.96", "Pt 0.47 0.27 -2.06"]}, "heaped": {"shape": "three-dimensional", "raised_atoms": 1, "distances_between_neighbours_ang": [2.57, 2.57, 2.58, 2.59, 2.99, 2.99, 2.99, 3.0], "each_atom's_nearest_in_the_slab_ang": ["Pt 2.56, Pt 2.58, Pt 2.59", "Pt 3.81", "Pt 2.54, Pt 2.56, Pt 2.59", "Pt 2.54, Pt 2.56, Pt 2.59", "Pt 2.56, Pt 2.58, Pt 2.59"], "heights_over_the_clean_slab's_highest_atom_but_H_ang": [2.09, 3.53, 2.02, 2.03, 2.09], "largest_move_of_a_slab_atom_but_H_ang": 0.23, "bader_charge_e": 3.5, "atoms'_Hirshfeld_moments_muB": [0.4, 0.2, 0.4, 0.4, 0.4], "moment_of_the_cell_muB": -3.1, "work_function_eV": 3.77, "binding_within_the_cluster_lifted_off_and_frozen_eV": 13.32, "binding_of_that_frozen_cluster_to_the_slab_eV": 18.33, "distance_to_its_periodic_image_ang": 7.1, "atoms_from_its_middle_ang": ["Nb -0.55 2.05 -0.26", "Nb 0.01 -0.01 1.18", "Nb 0.55 -2.04 -0.33", "Nb 2.04 0.55 -0.32", "Nb -2.05 -0.55 -0.26"], "nearest_slab_atoms_ang": ["Pt -0.74 -1.21 -2.36", "Pt 0.68 1.25 -2.36", "Pt 0.70 -3.70 -2.27", "Pt 3.56 1.25 -2.27", "Pt -0.70 3.70 -2.24", "Pt -3.55 -1.23 -2.24", "Pt -2.14 1.24 -2.13", "Pt 2.14 -1.23 -2.20"]}}, "lone_adatom": {"binding_against_the_free_atom_eV": {"r²SCAN+rVV10": 7.01, "RPBE": 6.52, "PBEsol": 7.63}, "in_r²SCAN+rVV10": {"each_atom's_nearest_in_the_slab_ang": ["Pt 2.36, Pt 2.36, Pt 2.36"], "heights_over_the_clean_slab's_highest_atom_but_H_ang": [1.66], "largest_move_of_a_slab_atom_but_H_ang": 0.25, "bader_charge_e": 1.39, "atoms'_Hirshfeld_moments_muB": [0.0], "moment_of_the_cell_muB": 0.0, "work_function_eV": 4.59}}, "free_atom's_unpaired_electrons": {"r²SCAN+rVV10": 5.0, "RPBE": 5.0, "PBEsol": 5.0}, "bulk_metal_cohesive_energy_eV": {"r²SCAN+rVV10": 6.76, "RPBE": 6.39, "PBEsol": 7.7}, "clean_slab_in_r²SCAN+rVV10": {"work_function_eV": 5.83}, "other_runs": "Those of the lone adatom, the clean slab and the other references are in this pair's record of two atoms, and each smaller cluster's in its own.", "notes_on_the_results": {"doubts": ["The program questioned the state or energy of the lone adatom in r²SCAN+rVV10 (unconfirmed_nonmagnetic_state), the flat cluster of 4 in r²SCAN+rVV10 (unconfirmed_state), the heaped cluster of 4 in r²SCAN+rVV10 (unconfirmed_state), the flat cluster in r²SCAN+rVV10 (unconfirmed_state), the heaped cluster in r²SCAN+rVV10 (reoriented_spins, unconfirmed_state), the clean slab in r²SCAN+rVV10 (unconfirmed_nonmagnetic_state) and the free atom in PBEsol (fractionally_occupied_shell)."]}, "run_times": ["search for a cluster's structures on the learned potential PET-MAD-S v1.6.0 (69 atoms): 451 s on 8 vCPUs (AMD EPYC).", "search for a cluster's structures on the learned potential PET-OMat-S v1.0.0 (69 atoms): 197 s on 8 vCPUs (Intel Xeon).", "r²SCAN+rVV10 points of a first look at a cluster (first steps chosen on PET-MAD-S v1.6.0, corrected to them), in the DFT code, 8 runs (69 atoms): 19 to 39 s each on one H100.", "r²SCAN+rVV10 points of a first look at a cluster (first steps chosen on PET-OMat-S v1.0.0, corrected to them), in the DFT code, 9 runs (69 atoms): 16 to 19 s each on one H100.", "r²SCAN+rVV10 points that relax a cluster (first steps chosen on PET-MAD-S v1.6.0, corrected to them), in the DFT code, 4 runs (69 atoms): 16 to 23 s each on one H100.", "r²SCAN+rVV10 points that relax a cluster (first steps chosen on PET-OMat-S v1.0.0, corrected to them), in the DFT code, 2 runs (69 atoms): 17 to 29 s each on one H100.", "r²SCAN+rVV10 points that relax a cluster, with the search for lower states (first steps chosen on PET-OMat-S v1.0.0, corrected to them), in the DFT code (69 atoms): 467 s on one H100.", "r²SCAN+rVV10 points that relax a cluster, with the search for lower states (first steps chosen on PET-MAD-S v1.6.0, corrected to them), in the DFT code, 3 runs (69 atoms): 377 to 523 s each on one H100.", "RPBE points that relax a cluster, with the search for lower states (first steps chosen on PET-OMat-S v1.0.0, corrected to them), in the DFT code (69 atoms): 68 s on one H100.", "PBEsol points that relax a cluster, with the search for lower states (first steps chosen on PET-OMat-S v1.0.0, corrected to them), in the DFT code (69 atoms): 48 s on one H100.", "r²SCAN+rVV10 single points of a cluster lifted off its slab, with the search for lower states, in the DFT code, 2 runs (5 atoms): 19 to 32 s each on one H100.", "RPBE points that relax a cluster, with the search for lower states (first steps chosen on PET-MAD-S v1.6.0, corrected to them), in the DFT code (69 atoms): 72 s on one H100.", "PBEsol points that relax a cluster, with the search for lower states (first steps chosen on PET-MAD-S v1.6.0, corrected to them), in the DFT code (69 atoms): 47 s on one H100."]}